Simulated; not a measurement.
{"formula": "Ba3Sb4Se9", "space_group": "P2_1/c", "property": "effective masses", "method": {"name": "r²SCAN+rVV10 without spin–orbit coupling or phonons, as the bare bands' conductivity masses, averaged over each edge's carriers at 300 K", "program": "The DFT code and BoltzTraP2 26.3.1", "known_error": "We have no test on bands as narrow as its holes', whose masses depend strongly on the functional, and whose real carriers often hop as small polarons, while in our tests the electrons' masses of 12 semiconductors were 8% off HSE06's."}, "notes": ["A carrier's mass is the harmonic mean over directions.", "The distance to the next band is the least at one k-point, among the states within 0.1 eV of the edge.", "Spin–orbit coupling on its heavy atoms can change the masses markedly.", "Coordinates of k are in the reciprocal axes of the conventional cell.", "The remaining notes are on the crystal's structure and ground state.", "Without spin–orbit coupling, a narrow gap in r²SCAN+rVV10 of a compound of Sb, Te, Hg or Tl can be too wide as well as too narrow."], "caution": "Some of these results are doubtful; see the notes after them.", "structure": {"cell": {"a": 4.372, "b": 17.4, "c": 26.084, "beta": 99.56}, "sites": [["Ba", "4e", 0.0192, 0.0586, 0.2676], ["Ba", "4e", 0.0728, 0.1712, 0.8262], ["Ba", "4e", 0.195, 0.125, 0.4499], ["Sb", "4e", 0.3206, 0.659, 0.511], ["Sb", "4e", 0.4287, 0.0913, 0.6071], ["Sb", "4e", 0.4329, 0.0337, 0.1099], ["Sb", "4e", 0.501, 0.744, 0.3231], ["Se", "4e", 0.0985, 0.6377, 0.8093], ["Se", "4e", 0.1178, 0.6387, 0.3504], ["Se", "4e", 0.1996, 0.0535, 0.9335], ["Se", "4e", 0.2063, 0.5662, 0.9609], ["Se", "4e", 0.2809, 0.2298, 0.0358], ["Se", "4e", 0.3512, 0.7467, 0.5916], ["Se", "4e", 0.3973, 0.5497, 0.1359], ["Se", "4e", 0.4535, 0.5372, 0.6979], ["Se", "4e", 0.4669, 0.7051, 0.227]], "relaxed_in": "r²SCAN+rVV10", "starting_structure": "a guess, made by putting other elements into another crystal's structure, and relaxing or resizing it with learned potentials"}, "values": {"electron_mass_mₑ": 0.54, "electron_masses_by_direction_mₑ": {"along a": 0.19, "along b": 6.1, "normal to the ab plane": 24}, "electron_density_of_states_mass_mₑ": 1.9, "effective_density_of_conduction_states_at_300_K_per_cm3": 6.6e+19, "conduction_bottom_at": "Γ", "distance_to_the_next_conduction_band_eV": 0.0, "hole_mass_mₑ": 3.7, "hole_masses_by_direction_mₑ": {"along a": 2.0, "along b": 3.8, "normal to the ab plane": 15}, "hole_density_of_states_mass_mₑ": 6.2, "effective_density_of_valence_states_at_300_K_per_cm3": 3.9e+20, "valence_top_at": "Γ", "distance_to_the_next_valence_band_eV": 0.0}, "ground_state": {"method": "r²SCAN+rVV10", "program": "dft", "energy_above_hull_meV_per_atom": 1, "magnetic_order": "none"}, "notes_on_the_results": {"notes": ["Two bands meet at the conduction bottom, to within 5 meV.", "HSE06 puts the conduction bottom at zone-boundary point k = (0, 0, 0.5), so the electrons' masses may differ from these.", "HSE06 puts the valence top near k = (0.37, 0, −0.37), so the holes' masses may differ from these.", "With spin–orbit coupling the valence top is at a point near k = (0.38, 0, 0.04), so the holes' masses may differ from these."]}, "run_times": {"this_property": ["r²SCAN+rVV10 single point with band energies, 7 runs (64 atoms, 8 k-points): from 20 s (bands at 1 k-point) to 11 min (bands at 320 k-points) on 16 vCPUs, summing to 42 min.", "BoltzTraP2, band interpolation and Boltzmann transport (64 atoms, 18 bands, 586 irreducible k-points): 7 s on 4 vCPUs (Intel Xeon).", "Together these used 11 vCPU-hours."]}}